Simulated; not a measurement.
{"material": "R-3m LaCuO₂(01-12) on Pmn2₁ Cu₂CdGeS₄(010)", "family": "junctions of semiconductors and insulators", "design": {"substrate": "Cu2CdGeS4", "film": "LaCuO2", "fit": 1}, "method": "One abrupt interface between two stoichiometric slabs in vacuum, at 0 K, with the film strained to the substrate. Indices are on the axes of each space group's standard setting. Each crystal was relaxed beforehand in r²SCAN+rVV10 in VASP. The learned potential PET-MAD ranked its faces and endings, and with D3 chose the arrangement, and but for magnetic metals and some other magnets set the film's thinning and inner displacements and each slab's far face, which DFT holds as they are. r²SCAN+rVV10 in our DFT code (PAW, 480 eV, dipole correction) relaxed up to 6 Å on each side of the interface, and the same atoms of each slab alone, for up to three pairs of endings. The values are those of the pair with the highest work of separation less the cost of its two cuts, which is the potential's less what the bare slabs gain in DFT. Band edges are those of the unstrained bulk crystals in HSE06, plus any spin–orbit shift from r²SCAN in VASP, lined up by the atoms' potentials in each slab's middle, and followed to the interface along any field there.", "check_against_measurements": {"summary": "The valence offsets were compared with published measurements on 103 pairs, whatever face was measured, and the conduction offsets on 40, many of them derived from measured gaps. They were 0.91 and 0.93 eV off (root mean square). Half of the valence offsets were within 0.38 eV, but 19 missed by over 1 eV, and the worst by 3.9 eV. Sorted afterwards, those with a face that is said to be made neutral by a partly filled plane, or with a warning of a field, did no better than predicting no change, and those with a gap of over 6 eV were about 1.2 eV off. The work and the dipole are unchecked. About a fifth of the library was added after this comparison: most of its magnets, ordered alloys and semimetals, every crystal of over 24 atoms, and those with Pr, Nd or a noble gas.", "properties": {"valence offset": {"bar": "missed, with a mean error in a change of 0.92 eV, against a bar of 0.35 and 1.76 for predicting no change", "least_change_taken_as_resolved": "0.95 eV"}, "conduction offset": {"bar": "missed, with a mean error in a change of 0.70 eV, against a bar of 0.35 and 1.42 for predicting no change", "least_change_taken_as_resolved": "0.95 eV"}}}, "known_limit": "Our DFT code often warns that a k-mesh, which is shifted off Γ, lacks the crystal's symmetry. For 107 bulk crystals with that warning, the HSE06 gaps were within 0.1 eV of VASP's. Its effect on the slabs is untested.", "warnings": ["Nothing tests how far the two crystals would react in time, or whether this interface could be grown. Other faces, endings or oxygen contents can give very different values."], "substrate": {"formula": "Cu2CdGeS4", "space_group": "Pmn2_1", "lattice_lengths_A": [7.665, 6.509, 6.278], "face": "(010)", "cells_in_the_ending": 1, "outer_planes_before_relaxing": "Cu₂S₂, GeS at 1.0 Å, CdS at 1.2 Å", "on_the_relaxed_bare_face": "each element's outermost atom lies at a depth of 0.0 Å for S, 0.7 Å for Cu, 1.1 Å for Ge and 1.3 Å for Cd", "hse06_gap_eV": 1.7, "r2scan_rvv10_gap_without_spin_orbit_coupling_eV": 0.82, "spin_orbit_coupling_included": true, "bare_ionisation_energy_eV": 5.86, "bare_electron_affinity_eV": 4.16}, "film": {"formula": "LaCuO2", "space_group": "R-3m", "lattice_lengths_A": [3.832, 3.832, 16.906], "face": "(01-12)", "cells_in_the_ending": 1, "outer_planes_before_relaxing": "O, LaCu at 0.7 Å, O at 1.3 Å", "on_the_relaxed_bare_face": "each element's outermost atom lies at a depth of 0.0 Å for O, 0.4 Å for La and 0.4 Å for Cu", "note": "The lattice lengths are the unstrained crystal's, and the bare levels the strained film's.", "hse06_gap_eV": 3.82, "r2scan_rvv10_gap_without_spin_orbit_coupling_eV": 2.72, "spin_orbit_coupling_included": true, "bare_ionisation_energy_eV": 5.16, "bare_electron_affinity_eV": 1.35}, "fit": "2 cells of LaCuO₂(01-12) on 1 of Cu₂CdGeS₄(010), with [01-1-1] along [001], in 48.1 Å² and 112 atoms; the film is strained by +3.7% and +0.0% in the plane and −2.2% along its normal", "values": {"valence_offset_eV": -0.74, "conduction_offset_eV": 1.38, "work_of_separation_J_per_m2": 0.71, "shortest_distance_across_A": 2.03, "interface_dipole_eV": -1.44, "alignment": "straddling (type I), with the lower conduction edge in Cu₂CdGeS₄ and the higher valence edge in Cu₂CdGeS₄"}, "standard_errors": {}, "definitions": {"valence_offset_eV": "The film's valence edge less the substrate's.", "conduction_offset_eV": "The film's conduction edge less the substrate's.", "work_of_separation_J_per_m2": "The energy to part the interface into two relaxed slabs, with the film still strained.", "shortest_distance_across_A": "The shortest distance between an atom of the substrate and one of the film.", "interface_dipole_eV": "How far joining raises the film's levels against the substrate's, from where a common vacuum level puts them."}, "search": ["the learned potential PET-MAD, with D3's dispersion, relaxed 32 placings, and has a work of separation of 0.73 J/m² for this one", "Cu₂CdGeS₄ ends, before relaxing and in one cell of its face, in Cu₂S₂, GeS at 1.0 Å, CdS at 1.2 Å", "LaCuO₂ ends, before relaxing and in one cell of its face, in O, LaCu at 0.7 Å, O at 1.3 Å"], "other_endings": [], "bonding": "shortest distance across 2.03 Å (O–Cu, the film's atom first); contacts within 1.17 times their covalent radii and 0.7 Å of both atoms' shortest: O–Cu 4.2 per nm² at 2.03 Å, La–S 8.3 per nm² at 3.27–3.48 Å", "structure": {"cell_A": [[6.278, 0.0, 0.0], [0.0, 7.665, 0.0], [0.0, 0.0, 56.0]], "symbols": "S S Cu Cu S Ge Cd S S Cd Ge S Cu Cu S S S S Cu Cu S Ge Cd S S Cd Ge S Cu Cu S S S S Cu Cu S Ge Cd S S Cd Ge S Cu Cu S S S S Cu Cu S Ge Cd S S Cd Ge S Cu Cu S S O La Cu O O La Cu O O La Cu O O La Cu O O La Cu O O La Cu O O La Cu O O La Cu O O La Cu O O La Cu O O La Cu O O La Cu O", "substrate_atoms": 64, "positions_from_the_learned_potential_A": [[0.84, 1.77, 7.11], [0.84, 5.9, 7.11], [2.91, 1.89, 7.86], [2.91, 5.77, 7.86], [4.07, 7.66, 7.97], [0.05, 7.66, 8.2], [0.11, 3.83, 8.38], [3.81, 3.83, 8.47], [0.63, 0.0, 10.4], [3.18, 7.66, 10.4], [3.17, 3.83, 10.62], [0.94, 3.83, 10.79], [0.03, 1.89, 11.53], [0.03, 5.79, 11.53], [4.03, 2.06, 11.67], [4.03, 5.6, 11.67], [0.89, 1.77, 13.67], [0.89, 5.9, 13.67], [3.16, 1.92, 13.8], [3.16, 5.74, 13.8], [4.1, 0.0, 14.58], [0.06, 0.0, 14.76], [0.05, 3.83, 14.9], [3.78, 3.83, 14.92], [0.65, 0.0, 16.93], [3.19, 0.0, 16.95], [3.2, 3.83, 17.09], [0.96, 3.83, 17.26], [0.02, 1.91, 18.04], [0.02, 5.76, 18.04], [4.03, 2.06, 18.18], [4.03, 5.6, 18.18], [0.89, 1.77, 20.17], [0.89, 5.9, 20.17], [3.16, 1.92, 20.31], [3.16, 5.74, 20.31], [4.1, 0.0, 21.09], [0.06, 0.0, 21.27], [0.05, 3.83, 21.41], [3.78, 3.83, 21.43], [0.65, 0.0, 23.44], [3.19, 0.0, 23.46], [3.2, 3.83, 23.6], [0.96, 3.83, 23.77], [0.02, 1.91, 24.55], [0.02, 5.76, 24.55], [4.03, 2.06, 24.69], [4.03, 5.6, 24.69], [0.86, 1.76, 26.71], [0.86, 5.9, 26.71], [3.12, 1.91, 26.78], [3.13, 5.75, 26.78], [4.08, 0.0, 27.56], [0.03, 7.66, 27.82], [0.01, 3.83, 27.92], [3.75, 3.83, 27.84], [0.63, 0.0, 30.02], [3.13, 0.01, 29.87], [3.16, 3.84, 29.98], [0.95, 3.83, 30.27], [0.07, 1.92, 31.09], [0.07, 5.75, 31.08], [4.05, 2.08, 31.02], [4.04, 5.59, 31.02], [3.01, 7.65, 48.89], [4.26, 1.91, 48.51], [1.27, 7.66, 48.46], [5.78, 3.82, 48.05], [4.41, 1.91, 46.17], [5.86, 7.66, 45.63], [2.69, 1.91, 45.57], [0.97, 1.9, 45.04], [5.83, 7.65, 43.2], [0.97, 1.91, 42.61], [4.11, 7.66, 42.61], [2.38, 3.85, 42.02], [0.81, 1.9, 40.18], [2.23, 7.66, 39.59], [5.36, 1.91, 39.58], [3.64, 1.93, 39.0], [2.23, 0.01, 37.16], [3.65, 1.93, 36.58], [0.53, 0.01, 36.52], [5.08, 3.83, 35.93], [3.58, 1.92, 34.21], [4.99, 0.0, 33.58], [1.83, 1.91, 33.72], [0.11, 1.89, 33.16], [3.01, 3.82, 48.89], [4.26, 5.74, 48.51], [1.27, 3.83, 48.46], [5.78, 7.66, 48.05], [4.41, 5.74, 46.17], [5.86, 3.82, 45.63], [2.69, 5.74, 45.57], [0.97, 5.74, 45.04], [5.83, 3.81, 43.2], [0.97, 5.75, 42.61], [4.11, 3.83, 42.61], [2.38, 0.01, 42.02], [0.81, 5.73, 40.18], [2.23, 3.83, 39.59], [5.36, 5.74, 39.58], [3.64, 5.76, 39.0], [2.23, 3.84, 37.16], [3.65, 5.75, 36.58], [0.52, 3.84, 36.53], [5.08, 0.0, 35.94], [3.58, 5.76, 34.22], [5.0, 3.84, 33.54], [1.83, 5.78, 33.72], [0.11, 5.78, 33.15]], "relaxed_positions_A": [[0.84, 1.77, 7.11], [0.84, 5.9, 7.11], [2.91, 1.89, 7.86], [2.91, 5.77, 7.86], [4.07, 7.66, 7.97], [0.05, 7.66, 8.2], [0.11, 3.83, 8.38], [3.81, 3.83, 8.47], [0.63, 0.0, 10.4], [3.18, 7.66, 10.4], [3.17, 3.83, 10.62], [0.94, 3.83, 10.79], [0.03, 1.89, 11.53], [0.03, 5.79, 11.53], [4.03, 2.06, 11.67], [4.03, 5.6, 11.67], [0.89, 1.77, 13.67], [0.89, 5.9, 13.67], [3.16, 1.92, 13.8], [3.16, 5.74, 13.8], [4.1, 0.0, 14.58], [0.06, 0.0, 14.76], [0.05, 3.83, 14.9], [3.78, 3.83, 14.92], [0.65, 0.0, 16.93], [3.19, 0.0, 16.95], [3.2, 3.83, 17.09], [0.96, 3.83, 17.26], [0.02, 1.91, 18.04], [0.02, 5.76, 18.04], [4.03, 2.06, 18.18], [4.03, 5.6, 18.18], [0.89, 1.77, 20.17], [0.89, 5.9, 20.17], [3.16, 1.92, 20.31], [3.16, 5.74, 20.31], [4.1, 0.0, 21.09], [0.06, 0.0, 21.27], [0.05, 3.83, 21.41], [3.78, 3.83, 21.43], [0.65, 0.0, 23.44], [3.19, 0.0, 23.46], [3.2, 3.83, 23.6], [0.96, 3.83, 23.77], [0.02, 1.91, 24.55], [0.02, 5.76, 24.55], [4.03, 2.06, 24.69], [4.03, 5.6, 24.69], [0.86, 1.77, 26.71], [0.86, 5.9, 26.71], [3.12, 1.91, 26.79], [3.12, 5.76, 26.79], [4.08, 0.0, 27.56], [0.03, 7.67, 27.83], [-0.01, 3.83, 27.94], [3.74, 3.83, 27.84], [0.62, 0.0, 30.03], [3.13, 0.0, 29.88], [3.15, 3.83, 29.99], [0.93, 3.84, 30.28], [0.09, 1.9, 31.14], [0.09, 5.77, 31.14], [4.04, 2.08, 31.03], [4.04, 5.59, 31.03], [3.04, 7.65, 48.95], [4.29, 1.91, 48.58], [1.3, 7.66, 48.53], [5.82, 3.82, 48.11], [4.44, 1.91, 46.23], [5.9, 7.66, 45.7], [2.73, 1.91, 45.64], [1.0, 1.9, 45.1], [5.87, 7.65, 43.27], [1.0, 1.91, 42.68], [4.14, 7.66, 42.67], [2.41, 3.85, 42.08], [0.85, 1.9, 40.25], [2.26, 7.66, 39.65], [5.4, 1.91, 39.65], [3.67, 1.93, 39.06], [2.25, 0.01, 37.2], [3.66, 1.92, 36.63], [0.55, 0.01, 36.57], [5.11, 3.84, 35.98], [3.59, 1.92, 34.25], [5.02, 0.0, 33.64], [1.85, 1.9, 33.73], [0.13, 1.9, 33.17], [3.04, 3.82, 48.95], [4.29, 5.74, 48.58], [1.3, 3.83, 48.53], [5.82, 7.66, 48.11], [4.44, 5.74, 46.23], [5.9, 3.82, 45.7], [2.73, 5.74, 45.64], [1.0, 5.74, 45.1], [5.87, 3.81, 43.27], [1.0, 5.75, 42.68], [4.14, 3.83, 42.67], [2.41, 0.01, 42.08], [0.85, 5.73, 40.25], [2.26, 3.83, 39.65], [5.4, 5.74, 39.65], [3.67, 5.76, 39.06], [2.24, 3.84, 37.2], [3.66, 5.75, 36.63], [0.54, 3.84, 36.57], [5.11, 0.01, 35.99], [3.59, 5.76, 34.25], [5.02, 3.84, 33.61], [1.85, 5.78, 33.73], [0.13, 5.77, 33.17]], "largest_force_eV_per_A": 0.054}, "notes_on_the_results": {"warnings": ["In the slab of LaCuO₂, the elements' potentials have shifted from the bulk's by amounts that differ by 0.26 eV, and their mean places its edges."]}, "run_times": ["structure search with the learned potential PET-MAD and D3 (112 atoms): 172 s on 16 vCPUs (AMD EPYC).", "r²SCAN+rVV10 potentials and edges of a bulk crystal in our DFT code, 2 runs (4 to 16 atoms): 9 to 12 s each on 16 vCPUs (AMD EPYC, Intel Xeon).", "HSE06 band edges of a bulk crystal in our DFT code, 2 runs (4 to 16 atoms): 7 to 14 s each on 16 vCPUs (AMD EPYC).", "r²SCAN+rVV10 relaxation of a slab in our DFT code, 3 runs (48 to 112 atoms): 69 to 791 s each on 16 vCPUs (AMD EPYC, Intel Xeon).", "r²SCAN+rVV10 single point of a slab in our DFT code, 3 runs (48 to 112 atoms): 81 to 293 s each on 16 vCPUs (AMD EPYC, Intel Xeon)."]}